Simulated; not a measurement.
{"formula": "RbTaSi3O9", "space_group": "P-6c2", "property": "effective masses", "method": {"name": "r²SCAN without spin–orbit coupling or phonons, as the bare bands' conductivity masses, averaged over each edge's carriers at 300 K", "program": "The DFT code and BoltzTraP2 26.3.1"}, "notes": ["A carrier's mass is the harmonic mean over directions.", "The distance to the next band is the least at one k-point, among the states within 0.1 eV of the edge.", "Spin–orbit coupling on its heavy atoms can change the masses markedly.", "Values are capped at 50 mₑ. A heavier mass is only rough, and the interpolation's noise can make it far too light.", "The remaining notes are on the crystal's structure and ground state.", "In a wide-gap oxide of Ti, V, Nb, Ta, Mo or W, the gap in r²SCAN is typically 0 to 15% below the measured edge of absorption, by our tests.", "With spin–orbit coupling a gap in r²SCAN is usually too narrow, so it needn't be nearer the real one than the gap without."], "caution": "Some of these results are doubtful; see the notes after them.", "values": {"electron_mass_mₑ": 3.4, "electron_masses_by_direction_mₑ": {"in the ab plane": "over 50", "along c": 1.2}, "electron_density_of_states_mass_mₑ": 12, "effective_density_of_conduction_states_at_300_K_per_cm3": 1e+21, "conduction_bottom_at": "Γ", "distance_to_the_next_conduction_band_eV": 0.01, "hole_mass_mₑ": 2.6, "hole_masses_by_direction_mₑ": {"in the ab plane": 7.9, "along c": 1.1}, "hole_density_of_states_mass_mₑ": 6.4, "effective_density_of_valence_states_at_300_K_per_cm3": 4.1e+20, "valence_top_at": "M", "distance_to_the_next_valence_band_eV": 0.04}, "structure": {"cell": {"a": 6.862, "c": 9.839}, "sites": [["Rb", "2a", 0, 0, 0], ["Ta", "2c", "1/3", "2/3", 0], ["Si", "6k", 0.4585, 0.0528, 0.25], ["O", "6k", 0.4197, 0.2696, 0.25], ["O", "12l", 0.094, 0.4369, 0.1156]], "relaxed_in": "r²SCAN", "starting_structure": "a guess, made by putting other elements into another crystal's structure, and relaxing or resizing it with learned potentials"}, "ground_state": {"method": "r²SCAN", "program": "dft", "energy_above_hull_meV_per_atom": 0, "magnetic_order": "none"}, "notes_on_the_results": {"notes": ["The conduction band comes within 0.02 eV of its bottom at M too.", "Electrons, whose edge lies at Γ: 59 mₑ in the ab plane and 1.17 along c, with a harmonic mean of 3.39. Their band comes within 0.02 eV of that edge at M, where the gap counts as direct. Their density-of-states mass, with all bands and valleys, is 12.0 mₑ. At the edge's own wavevector, the next band lies 0.03 eV higher. Among the states within 0.1 eV of the edge, that vertical distance falls to about 0.01 eV.", "With spin–orbit coupling the conduction bottom is at K, so the electrons' masses may differ from these."], "on_the_method": {"known_error": "We have no test on bands as narrow as its electrons', whose masses depend strongly on the functional, and whose real carriers often hop as small polarons, while in our tests the holes' masses of nine semiconductors were 13% off HSE06's."}}, "run_times": {"this_property": ["r²SCAN single point with band energies, 5 runs (28 atoms, 48 k-points): from 11 s (bands at 21 k-points) to 1.8 min (bands at 320 k-points) on 16 vCPUs, summing to 3.6 min.", "BoltzTraP2, band interpolation and Boltzmann transport (28 atoms, 11 bands, 217 irreducible k-points): 5 s on 4 vCPUs (Intel Xeon).", "Together these used 58 vCPU-minutes."]}}